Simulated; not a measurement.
{"material": "amorphous Si₅₁La₄₉ oxynitride with 9% N", "family": "silicate, aluminate and oxynitride glasses", "design": {"Al": 0, "Mg": 0, "Sr": 0, "La": 49, "Y": 0, "Sc": 0, "Ta": 0, "Ti": 0, "nitrogen": 9}, "nominal_atomic_percent": {"Si": 19.03, "La": 18.29, "O": 57.04, "N": 5.64}, "method": "One small cell of this glass, which a learned potential quenched from the melt. r²SCAN in the DFT code relaxed the atoms without spin, in a cell whose volume the potential had set, and HSE06 was run on the result. A gap lies between a cell's highest filled and lowest empty levels at Γ, so tail and defect states count. The formation energy is from the elements' crystals and O₂ and N₂ molecules, with no correction. The quench is many orders of magnitude faster than any real melt's, and the glass has no hydrogen or pores, so a deposited film may be denser or lighter. This composition may crystallise, unmix or lose nitrogen when it is really melted.", "check_against_measurements": "None of these values has been checked against measurements.", "atoms_in_the_cell": {"La": 15, "N": 5, "O": 45, "Si": 15}, "shows_crystalline_order": false, "formation_energy_ev_per_atom": -3.152, "r2scan_gap_ev": 3.796, "hse06_gap_ev": 4.883, "relaxation": {"converged": true, "steps": 10, "energy_change_ev": -0.138, "largest_force_left_ev_per_angstrom": 0.053}, "structure_from_the_learned_potential": {"cubic_cell_side_angstrom": 10.548, "positions_angstrom": {"La": [[1.275, 10.157, 1.431], [4.601, 7.665, 1.072], [2.481, 7.679, 4.528], [2.008, 8.566, 8.283], [7.347, 9.11, 9.037], [2.686, 1.434, 8.903], [4.417, 3.694, 1.611], [0.605, 4.792, 7.174], [6.404, 8.435, 5.071], [10.02, 6.859, 10.338], [7.669, 1.852, 3.295], [4.155, 3.957, 6.114], [1.004, 2.575, 4.158], [9.946, 3.106, 0.334], [7.536, 5.154, 7.887]], "N": [[4.559, 10.148, 4.897], [8.557, 5.036, 1.307], [8.92, 8.578, 5.477], [6.276, 10.494, 7.059], [5.099, 1.924, 10.358]], "O": [[9.165, 7.32, 2.554], [8.821, 0.727, 7.546], [1.146, 8.495, 10.466], [9.216, 6.014, 6.48], [0.061, 5.241, 3.22], [8.661, 8.932, 0.611], [10.215, 0.425, 5.24], [9.732, 2.361, 2.734], [4.557, 5.501, 8.109], [6.732, 8.465, 2.608], [9.431, 7.99, 8.187], [2.587, 0.988, 3.338], [5.497, 6.368, 4.262], [2.21, 3.807, 2.482], [3.447, 9.122, 2.701], [2.766, 3.754, 8.379], [3.61, 10.166, 7.613], [7.351, 6.631, 9.977], [6.352, 7.394, 7.417], [4.995, 0.736, 2.283], [5.854, 3.718, 3.56], [7.828, 1.889, 0.227], [8.859, 9.921, 3.135], [6.408, 4.638, 5.921], [3.811, 7.485, 6.554], [6.936, 2.424, 8.207], [2.095, 4.415, 5.375], [2.453, 6.451, 2.552], [0.793, 5.175, 0.757], [3.338, 10.514, 0.267], [4.345, 7.812, 9.197], [3.644, 5.182, 0.056], [6.644, 4.12, 10.095], [7.532, 1.914, 5.54], [0.791, 7.501, 6.388], [0.695, 9.052, 3.786], [0.864, 0.149, 7.708], [0.206, 2.475, 6.621], [1.003, 1.485, 0.029], [9.607, 4.625, 8.988], [4.189, 1.818, 6.586], [5.85, 5.692, 1.464], [1.953, 6.15, 8.696], [5.84, 9.738, 0.204], [8.026, 5.258, 3.942]], "Si": [[3.901, 0.012, 3.401], [4.786, 7.142, 7.797], [1.443, 5.229, 2.228], [9.068, 5.684, 2.765], [8.252, 8.663, 2.149], [4.653, 0.235, 6.501], [7.328, 1.267, 7.006], [6.627, 2.457, 9.861], [9.692, 7.581, 6.596], [10.304, 0.923, 6.846], [4.873, 0.424, 0.596], [9.854, 9.531, 4.467], [6.443, 5.055, 4.336], [3.188, 5.175, 9.085], [7.126, 5.416, 0.516]]}}, "structure_relaxed_by_dft": {"cubic_cell_side_angstrom": 10.548, "positions_angstrom": {"La": [[1.259, 10.162, 1.437], [4.454, 7.637, 1.031], [2.447, 7.581, 4.53], [1.963, 8.571, 8.245], [7.319, 9.095, 9.055], [2.676, 1.416, 8.899], [4.433, 3.723, 1.597], [0.6, 4.806, 7.15], [6.406, 8.359, 5.029], [10.036, 6.849, 10.326], [7.674, 1.777, 3.293], [4.176, 3.961, 6.161], [1.035, 2.535, 4.18], [9.937, 3.089, 0.328], [7.539, 5.136, 7.897]], "N": [[4.655, 10.166, 4.919], [8.542, 5.045, 1.328], [8.919, 8.567, 5.463], [6.265, 10.511, 7.171], [5.098, 1.925, 10.387]], "O": [[9.27, 7.363, 2.452], [8.819, 0.767, 7.57], [1.218, 8.48, 10.495], [9.177, 6.003, 6.487], [0.057, 5.266, 3.211], [8.689, 8.995, 0.587], [10.187, 0.443, 5.235], [9.741, 2.334, 2.757], [4.535, 5.509, 8.121], [6.819, 8.476, 2.647], [9.459, 7.975, 8.177], [2.62, 0.957, 3.391], [5.372, 6.294, 4.249], [2.202, 3.795, 2.469], [3.488, 9.091, 2.748], [2.735, 3.752, 8.398], [3.586, 10.137, 7.589], [7.378, 6.611, 9.967], [6.328, 7.376, 7.408], [5.004, 0.724, 2.299], [5.997, 3.725, 3.455], [7.832, 1.883, 0.229], [8.944, 9.934, 3.113], [6.447, 4.633, 5.872], [3.783, 7.478, 6.555], [6.934, 2.464, 8.225], [2.12, 4.414, 5.366], [2.443, 6.428, 2.497], [0.786, 5.143, 0.725], [3.337, 10.524, 0.282], [4.333, 7.844, 9.179], [3.606, 5.221, 0.053], [6.61, 4.13, 10.142], [7.494, 1.88, 5.557], [0.778, 7.45, 6.361], [0.74, 9.056, 3.85], [0.839, 0.138, 7.685], [0.205, 2.481, 6.614], [1.001, 1.465, 0.007], [9.593, 4.629, 8.975], [4.181, 1.805, 6.602], [5.824, 5.764, 1.446], [1.922, 6.158, 8.693], [5.814, 9.713, 0.234], [7.981, 5.532, 3.941]], "Si": [[3.94, 10.537, 3.438], [4.763, 7.146, 7.792], [1.425, 5.205, 2.194], [9.068, 5.749, 2.755], [8.316, 8.695, 2.125], [4.669, 0.228, 6.536], [7.319, 1.273, 7.039], [6.628, 2.471, 9.888], [9.678, 7.562, 6.582], [10.288, 0.937, 6.839], [4.871, 0.419, 0.619], [9.875, 9.53, 4.481], [6.445, 5.075, 4.299], [3.151, 5.177, 9.082], [7.118, 5.438, 0.536]]}}, "run_times": ["a learned potential's quench at 7 K/ps in LAMMPS, 4 melts to a run, 4 runs (399 to 402 atoms): 3,752 to 3,775 s each on 4 vCPUs (AMD EPYC).", "a learned potential's quench of 6 small cells in LAMMPS (78 atoms): 240 s on 4 vCPUs (AMD EPYC).", "r²SCAN relaxation, 6 runs (78 to 80 atoms): 29 to 71 s each on 16 vCPUs (AMD EPYC, Intel Xeon).", "r²SCAN single point, 6 runs (78 to 80 atoms): 7 to 15 s each on 16 vCPUs (AMD EPYC, Intel Xeon).", "HSE06 single point, 6 runs (78 to 80 atoms): 15 to 25 s each on 16 vCPUs (AMD EPYC, Intel Xeon)."]}